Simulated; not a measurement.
{"film": "amorphous Ga–Zn oxide (Ga:Zn = 1:1)", "defect": "one H in an oxygen vacancy", "series": "Single H atoms in oxygen vacancies in amorphous Ga–Zn oxide (Ga:Zn = 1:1), from site to site", "method": "Plane-wave PAW DFT in our DFT code, at the one k-point (¼, ¼, ¼) and at the film's own fixed lattice. r²SCAN found the structures, with the middle of a smooth cutoff at 330 eV in the searches and then at 540 eV. HSE06, DD-PBE0 and HISS are single points at those structures, at 510 eV. DD-PBE0 has 1/ε∞ = 0.306 of exact exchange, by the film's calculated ε∞, and HISS is a double range-separated hybrid. An even number of electrons was relaxed without spin, and then tested for a lower magnetic state in r²SCAN, but in the hybrids only at saddles with a narrow gap. \"HSE06, relaxed\" is no single point, but has each structure converged again in HSE06. At each charge DFT relaxed starting structures about the site, and for a full shell that stayed there a learned potential proposed more. The lowest form at the site was taken, which needn't be the lowest in the cell. Where hops were searched, it then settled, step by step, into any lower minimum that it reaches with its electrons kept, either over less than 0.2 eV or, if that minimum is no hop away, by a way no higher than its lowest hop. Values are for the settled form unless they say otherwise. Only forms with the H on metal were searched, and a hydroxyl beside trapped electrons may lie lower. Further electrons count as the defect's if a metal within 4.2 Å of the H has a good share of them, so their trap may be a new bond beside it. Some starts at −1 moved metals or an O by 1 to 3 Å to make room for one, and how fast such a form arises is unknown. The learned potential followed up only the first round of those starts, and only where that gave a new or lower form. A hop moves an O or H by over 1.5 Å to another site, or changes what an H is bonded to. It keeps any trapped electrons at every minimum and saddle on its way, and in r²SCAN has a barrier back of at least 0.15 eV. Its barrier is r²SCAN's highest saddle over the start, with no zero-point energy or correction for images. Where it has several, those within 0.1 eV of that one were tested too, and some lower ones, as where its prefactor is large. Its rate adds the waiting time over any of them that lengthens the wait by a quarter or more in some method. An untested one may still be the slowest. A rate is along that one way, and counts no time in any minimum but the start. A hop's end may fall further. A single hop may be undone, so these aren't the activation energies of diffusion. Climbing-image nudged elastic bands (NEBs) ran towards the likeliest neighbouring minima. A saddle was sought at each hump, and any that converged was relaxed down both sides, until saddles, or NEBs with no hump, joined the two ends, or a few rounds had run. The lowest hops found are given, with each sort of end in turn. Rates are from harmonic transition-state theory with quantum modes and no thermal expansion, times Skodje and Truhlar's tunnelling factor for a parabolic barrier. A prefactor is one saddle's rate divided by exp(−barrier/kT), so it includes the zero-point energy, which the barrier leaves out. Every method's rate has r²SCAN's prefactor, in which any other mode within 15 cm⁻¹ of zero counts as 15. The modes are the whole cell's, at the lower cutoff. Structures and charges are r²SCAN's. In, Ga and Zn count as bonded to O within 2.65, 2.35 and 2.5 Å, and to H within 2.45, 2.2 and 2.25. A bond to O is broken or made if it passes that by 0.15 Å on both sides. Coordinates are in Å from the O, the vacant site, the H or the middle of two H.", "film's_making": "The film is modelled by 8 cubic, periodic and stoichiometric cells of 162 atoms, with no surface and no hydrogen of their own. A learned potential cooled each from a melt, at 10 K/ps from 1,900 to 700 K, at no pressure. r²SCAN relaxed the cells to zero pressure, though a cube keeps a shear stress of about 1 GPa, and aged them: it put a vacancy (neutral, and +2) or a proton at each O, or a hydride beside each metal atom, relaxed, undid that and relaxed again, and kept any form that was over 0.04 eV lower with no O–O or metal–metal bond. A wider search can still find lower ones. A sputtered or ALD film isn't made so, and its structure may differ.", "known_errors": "At 34 sites r²SCAN's search was repeated with twice the effort and another seed. Of their 50 lowest barriers, 37 stayed within 0.05 eV. The rest moved by a median of 24%, and three several-fold, mostly as the defect began in another form. At the full cutoff and with opposite finite differences, 12 hops' r²SCAN prefactors moved by 0.08 of a decade (root mean square; 20%), but the harmonic approximation itself wasn't tested. Converged again in cells eight times as large, in r²SCAN at the lower cutoff, 61 barriers moved by 0.10 eV (root mean square; 12% of their mean), and most where the defect rearranges the film widely. Nine more had saddles whose filled level lay over r²SCAN's conduction edge or within 0.3 eV of it, and at least four of those ionised. Even with their electrons kept at the defect, the nine fell by 25% on average (17% in HSE06 at those structures), and two by over 75%. At the same structures, 31 r²SCAN barriers differed in VASP by 0.05 eV (root mean square; 6%). Against the RPA at the same structures, 36 barriers of defects with H were on average 12% lower in r²SCAN, and 7 to 8% in HSE06 and DD-PBE0, while HISS's scattered by 12%. For 24 of bare vacancies, the root mean square difference was 5% in HSE06 and DD-PBE0, 10% in r²SCAN and 14% in HISS.", "lab_check": "We found no measured barrier or rate that is known to be this defect's, so these values are unchecked. Models of films' anneals and transistors' drift that were built on like calculations have missed their tests against measurements.", "cell": {"atoms": "Ga36 Zn36 O90", "side_Å": 12.69, "film's_density_g/cm³": 5.17}, "site": "cell 7, site 116 (Ga2Zn), an O that was chosen at random, apart from its cell's others", "charges": [{"charge": "+1", "start": {"vacant_O_site_in_the_perfect_film": {"its_metals_(and_how_many_O_each_has)": "Ga at 1.83 Å (5 O), Ga at 1.84 Å (4 O), Zn at 1.98 Å (4 O)", "Bader_charge_e": -1.32, "electron's_potential_energy_over_the_mean_at_O_eV": -0.26}, "hydrogen_is": "H on metal", "hydrogen": [{"nearest_O_Å": 2.801, "its_metals": "Ga at 1.60 Å (4 O), Zn at 1.84 Å (3 O)", "Bader_charge_e": -0.43}]}, "search": "56 relaxations at neighbouring places, 21 NEBs and 23 saddles", "hops": [{"hop": "from H on metal to a hydroxyl", "saddles_on_the_way": 2, "H_moves_Å": [2.31], "film's_change": {"furthest_move": "Ga by 1.52 Å", "move_over_0.5_Å": "3 Ga, 5 Zn and 6 O", "bonds_broken": "3 Ga–O and 4 Zn–O", "bonds_made": "6 Zn–O"}, "saddle": {"its_unstable_mode_moves_most": "H", "hydrogen": [{"nearest_O_Å": 1.469, "its_metals": "Ga at 2.18 Å (3 O)", "Bader_charge_e": 0.07}], "atoms_within_3.5_Å_of_the_moving_H_xyz": "H 0.00 0.00 0.00; O 0.32 -0.22 -1.42; Ga -1.82 0.96 0.71; Ga 0.24 -0.21 2.37; Zn -0.42 -2.09 -1.28; Ga -0.65 1.23 -2.17; O -2.14 1.19 -1.10; O 1.20 -2.76 -0.37; O 0.29 2.74 -1.82; Ga 1.80 -0.43 -2.78; O 2.13 -1.37 2.21; O -2.26 -2.43 -0.76", "imaginary_wavenumber_cm⁻¹": 1404}, "end": {"hydrogen_is": "a hydroxyl", "hydrogen": [{"nearest_O_Å": 0.968, "next_O_Å": 2.56, "between_those_O_Å": 2.84, "nearest_O's_metals": "Ga at 1.94 Å (4 O), Ga at 2.01 Å (4 O), Zn at 2.16 Å (5 O)", "Bader_charge_e": 0.6}], "trapped_electrons": {"in_a_bond_whose_level_is_mixed_with_r²SCAN's_highest_valence_state,_or_lies_under_it": "Ga with 3 O (and gains 0.70 e), Ga with 3 O (and gains 0.58 e)", "closest_of_those_metals": "Ga–Ga at 2.53 Å, against 3.22 in the perfect film"}}, "end_over_the_start_eV": {"r²SCAN": 0.16, "HSE06": 0.1, "DD-PBE0": 0.13, "HISS": 0.19, "HSE06, relaxed": 0.1}, "barrier_eV": {"r²SCAN": 2.05, "HSE06": 2.1, "DD-PBE0": 2.22, "HISS": 2.42, "HSE06, relaxed": 2.1}, "barrier's_range_across_methods": {"eV": 0.37, "percent_of_their_mean": 17}, "zero-point_change_eV": -0.11, "rates": {"100 °C": {"prefactor_THz": 5000.0, "log10_of_the_rate_per_second": {"r²SCAN": -12.0, "HSE06": -12.7, "DD-PBE0": -14.2, "HISS": -16.9, "HSE06, relaxed": -12.7}, "range_in_decades": 5.0, "H's_rate_over_D's": 6.4}, "250 °C": {"prefactor_THz": 930.0, "log10_of_the_rate_per_second": {"r²SCAN": -4.8, "HSE06": -5.3, "DD-PBE0": -6.4, "HISS": -8.3, "HSE06, relaxed": -5.3}, "range_in_decades": 3.5, "H's_rate_over_D's": 2.6}, "400 °C": {"prefactor_THz": 520.0, "log10_of_the_rate_per_second": {"r²SCAN": -0.6, "HSE06": -1.0, "DD-PBE0": -1.9, "HISS": -3.4, "HSE06, relaxed": -1.0}, "range_in_decades": 2.7, "H's_rate_over_D's": 2.0}}}, {"hop": "from H on metal to a hydroxyl", "saddles_on_the_way": 2, "H_moves_Å": [3.73], "film's_change": {"furthest_move": "Ga by 1.72 Å", "move_over_0.5_Å": "2 Ga, 4 Zn and 6 O", "bonds_broken": "2 Ga–O and 4 Zn–O", "bonds_made": "3 Zn–O"}, "saddle": {"its_unstable_mode_moves_most": "H", "hydrogen": [{"nearest_O_Å": 1.33, "next_O_Å": 2.56, "between_those_O_Å": 2.53, "nearest_O's_metals": "Ga at 1.81 Å (4 O), Ga at 2.02 Å (5 O), Zn at 2.48 Å (4 O)", "its_metals": "Ga at 1.84 Å (3 O), Zn at 2.08 Å (4 O)", "Bader_charge_e": 0.09}], "atoms_within_3.5_Å_of_the_moving_H_xyz": "H 0.00 0.00 0.00; O -0.93 0.59 -0.75; Ga 0.79 -0.65 1.53; Zn -0.12 -1.71 -1.16; Ga -1.88 0.85 0.78; O 0.60 -0.49 -2.44; Ga -0.35 1.06 -2.62; O -1.23 0.45 2.63; O 1.62 0.68 2.62; O 1.43 -2.91 -0.89; O -1.95 -2.48 -1.27; O 0.15 -1.94 2.82; O 2.55 -1.64 1.64", "imaginary_wavenumber_cm⁻¹": 1239}, "end": {"hydrogen_is": "a hydroxyl", "hydrogen": [{"nearest_O_Å": 0.97, "next_O_Å": 2.16, "between_those_O_Å": 2.75, "nearest_O's_metals": "Ga at 1.93 Å (4 O), Ga at 1.94 Å (3 O)", "Bader_charge_e": 0.58}], "trapped_electrons": {"in_a_bond_whose_level_is_mixed_with_r²SCAN's_highest_valence_state,_or_lies_under_it": "Ga with 3 O (and gains 0.59 e), Ga with 3 O (and gains 0.68 e)", "closest_of_those_metals": "Ga–Ga at 2.46 Å, against 3.22 in the perfect film"}}, "end_over_the_start_eV": {"r²SCAN": 0.45, "HSE06": 0.35, "DD-PBE0": 0.36, "HISS": 0.35, "HSE06, relaxed": 0.35}, "barrier_eV": {"r²SCAN": 2.14, "HSE06": 2.13, "DD-PBE0": 2.21, "HISS": 2.34, "HSE06, relaxed": 2.13}, "barrier's_range_across_methods": {"eV": 0.21, "percent_of_their_mean": 10}, "zero-point_change_eV": -0.06, "rates": {"100 °C": {"prefactor_THz": 1100.0, "log10_of_the_rate_per_second": {"r²SCAN": -13.9, "HSE06": -13.7, "DD-PBE0": -14.8, "HISS": -16.6, "HSE06, relaxed": -13.7}, "range_in_decades": 2.9, "H's_rate_over_D's": 3.8}, "250 °C": {"prefactor_THz": 420.0, "log10_of_the_rate_per_second": {"r²SCAN": -6.0, "HSE06": -5.9, "DD-PBE0": -6.7, "HISS": -8.0, "HSE06, relaxed": -5.9}, "range_in_decades": 2.1, "H's_rate_over_D's": 2.2}, "400 °C": {"prefactor_THz": 290.0, "log10_of_the_rate_per_second": {"r²SCAN": -1.6, "HSE06": -1.5, "DD-PBE0": -2.1, "HISS": -3.1, "HSE06, relaxed": -1.5}, "range_in_decades": 1.6, "H's_rate_over_D's": 1.8}}}, {"hop": "H moves among the metals", "saddles_on_the_way": 1, "H_moves_Å": [3.79], "film's_change": {"furthest_move": "O by 0.84 Å", "move_over_0.5_Å": "3 O, 1 Zn and 1 Ga", "bonds_broken": "2 Ga–O and 1 Zn–O", "bonds_made": "1 Ga–O"}, "saddle": {"its_unstable_mode_moves_most": "H", "hydrogen": [{"nearest_O_Å": 2.283, "its_metals": "Ga at 1.74 Å (4 O)", "Bader_charge_e": -0.44}], "atoms_within_3.5_Å_of_the_moving_H_xyz": "H 0.00 0.00 0.00; Ga 0.67 -1.60 0.14; O 0.55 -0.95 2.00; Ga -1.08 0.14 2.12; O -0.63 -2.09 -1.14; O -1.53 0.41 -2.42; O -0.12 1.62 2.58; Zn -2.24 -1.22 -1.74; Zn 1.62 0.66 2.56; O 2.56 1.46 1.12; O 1.49 -0.36 -2.78; O 2.13 -2.29 -1.09; Zn 1.94 2.88 -0.01", "imaginary_wavenumber_cm⁻¹": 549}, "end": {"hydrogen_is": "H on metal", "hydrogen": [{"nearest_O_Å": 2.507, "its_metals": "Ga at 1.57 Å (4 O), Zn at 2.22 Å (4 O)", "Bader_charge_e": -0.41}]}, "end_over_the_start_eV": {"r²SCAN": 1.35, "HSE06": 1.4, "DD-PBE0": 1.36, "HISS": 1.34, "HSE06, relaxed": 1.39}, "barrier_eV": {"r²SCAN": 2.48, "HSE06": 2.57, "DD-PBE0": 2.61, "HISS": 2.77, "HSE06, relaxed": 2.57}, "barrier's_range_across_methods": {"eV": 0.3, "percent_of_their_mean": 11}, "zero-point_change_eV": -0.06, "rates": {"100 °C": {"prefactor_THz": 43.0, "log10_of_the_rate_per_second": {"r²SCAN": -19.8, "HSE06": -21.0, "DD-PBE0": -21.6, "HISS": -23.8, "HSE06, relaxed": -21.0}, "range_in_decades": 4.0, "H's_rate_over_D's": 1.9}, "250 °C": {"prefactor_THz": 28.0, "log10_of_the_rate_per_second": {"r²SCAN": -10.4, "HSE06": -11.3, "DD-PBE0": -11.7, "HISS": -13.3, "HSE06, relaxed": -11.3}, "range_in_decades": 2.9, "H's_rate_over_D's": 1.6}, "400 °C": {"prefactor_THz": 23.0, "log10_of_the_rate_per_second": {"r²SCAN": -5.2, "HSE06": -5.9, "DD-PBE0": -6.2, "HISS": -7.4, "HSE06, relaxed": -5.9}, "range_in_decades": 2.2, "H's_rate_over_D's": 1.5}}}]}], "note_on_the_runs": "A run of rough relaxations has up to four, with the time of all and the steps of the longest.", "run_times": ["rough r²SCAN relaxations of a search, in our DFT code, 18 runs (162 atoms): 443 to 3,129 s each on 4 vCPUs (AMD EPYC, Intel Xeon).", "rough r²SCAN bands, with their saddles and descents, in our DFT code, 21 runs (162 atoms): 519 to 3,239 s each on 4 vCPUs (AMD EPYC, Intel Xeon).", "r²SCAN saddle search and single point, in our DFT code, 3 runs (162 atoms): 190 to 437 s each on 8 vCPUs (AMD EPYC, Intel Xeon).", "single points in HSE06, DD-PBE0, HISS, with the search for lower states, in our DFT code, 6 runs (162 atoms): 37 to 54 s each on one H100.", "HSE06 saddle search and single point, in our DFT code, 3 runs (162 atoms): 25 to 29 s each on one H100.", "r²SCAN relaxation and single point, in our DFT code, 3 runs (162 atoms): 139 to 181 s each on 8 vCPUs (AMD EPYC).", "HSE06 relaxation and single point, in our DFT code, 3 runs (162 atoms): 21 to 24 s each on one H100.", "the whole cell's rough r²SCAN force constants, by finite differences, in our DFT code, 4 runs (162 atoms): 169 to 180 s each on one H100."]}